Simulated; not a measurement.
{"series": "Core-level shifts of Na in cuprite Cu₂O", "what_changes": "its site, its partner and the charge", "about": "These values are gathered from the members' own records, and the series may have further members that aren't given here. A pair of members is compared in the methods that have both. The methods disagree on it if two put it in opposite orders, each by more than any stated margin, and it's otherwise too close to tell if one is within that margin. Signs are counted likewise. A percentage is null where the mean size is within the margin. Agreement between methods doesn't show that they're right.", "quantities": [{"quantity": "its Na 1s shift, against the line of Na_Cu(0) in the same crystal, in eV", "methods_and_checks": ["Each is a ΔSCF shift in VASP, with a whole core hole, on r²SCAN's structure in a cell of 120 sites, and is positive for a higher binding energy. A small v is a vacancy. This method missed its lab check: r²SCAN's shifts of hosts' atoms were a mean 56% off those measured for the same bonds at surfaces, at interfaces and in films, mostly too large at charged defects and too small at neutral ones, and its shifts of guests were 89% off. That of Si–H in silicon had the wrong sign, and no metal's line was checked."], "members": [{"member": "Cl_O–Na_Cu(+1)", "note": "The Na has 3 O at 2.14 to 2.32 Å, 1 Cl at 2.51 Å and 2 Cu at 2.61 to 2.67 Å.", "r²SCAN": 0.66, "HSE06": 0.57, "PBEsol": 0.65}, {"member": "Mg_Cu–Na_Cu(+1)", "note": "The Na has 4 O at 2.23 to 2.32 Å and 5 Cu at 2.57 to 2.85 Å.", "r²SCAN": 0.61, "HSE06": 0.53, "PBEsol": 0.57}, {"member": "Na_Cu–H_i(+1)", "note": "The Na has 4 O at 2.16 to 2.33 Å, 1 H at 2.21 Å and 2 Cu at 2.59 to 2.76 Å.", "r²SCAN": 0.72, "HSE06": 0.66, "PBEsol": 0.69}, {"member": "Na_Cu–Na_Cu(0), its first Na", "note": "The Na has 4 O at 2.19 to 2.44 Å.", "r²SCAN": -0.17, "HSE06": -0.34, "PBEsol": -0.11}, {"member": "Na_Cu–Na_Cu(0), its second Na", "note": "The Na has 4 O at 2.20 to 2.38 Å and 3 Cu at 2.64 to 2.79 Å.", "r²SCAN": 0.1, "HSE06": -0.03, "PBEsol": 0.1}, {"member": "Na_Cu–Zn_Cu(+1)", "note": "The Na has 2 O at 2.11 to 2.12 Å.", "r²SCAN": 0.56, "HSE06": 0.6, "PBEsol": 0.55}, {"member": "Na_Cu–Zn_Cu(-1)", "note": "The Na has 4 O at 2.16 to 2.48 Å.", "r²SCAN": -0.68, "HSE06": -0.87, "PBEsol": -0.63}, {"member": "Na_Cu–v_Cu(-1)", "note": "The Na has 4 O at 2.25 to 2.26 Å and 4 Cu at 2.82 to 2.83 Å.", "r²SCAN": -1.02, "HSE06": -1.24, "PBEsol": -0.93}], "agreement": {"margin": 0.1, "all methods": {"on_each_member's_sign": {"agree": 7, "disagree": 0, "too_close_to_tell": 1}, "on_each_pair's_order": {"agree": 23, "disagree": 0, "too_close_to_tell": 5}}, "HSE06 against r²SCAN": {"on_each_member's_sign": {"agree": 7, "disagree": 0, "too_close_to_tell": 1}, "on_each_pair's_order": {"agree": 23, "disagree": 0, "too_close_to_tell": 5}, "mean_difference": -0.113, "mean_absolute_difference_as_percent_of_the_mean_size": 21.7, "mean_absolute_difference_in_changes_between_members_as_percent_of_their_mean_size": 12.8}, "PBEsol against r²SCAN": {"on_each_member's_sign": {"agree": 7, "disagree": 0, "too_close_to_tell": 1}, "on_each_pair's_order": {"agree": 24, "disagree": 0, "too_close_to_tell": 4}, "mean_difference": 0.0137, "mean_absolute_difference_as_percent_of_the_mean_size": 6.4, "mean_absolute_difference_in_changes_between_members_as_percent_of_their_mean_size": 7.1}}}]}